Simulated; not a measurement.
{"film": "amorphous In–Ga–Sn–Zn oxide (In:Ga:Sn:Zn = 2:1:1:2)", "defect": "an oxygen vacancy", "series": "Oxygen vacancies in amorphous In–Ga–Sn–Zn oxide (In:Ga:Sn:Zn = 2:1:1:2), from site to site", "method": "Plane-wave PAW DFT in our DFT code, at the one k-point (¼, ¼, ¼) and at the film's own fixed lattice. r²SCAN found the structures, with the middle of a smooth cutoff at 330 eV in the searches and then at 540 eV. HSE06, DD-PBE0 and HISS are single points at those structures, at 510 eV. DD-PBE0 has 1/ε∞ = 0.259 of exact exchange, by the film's calculated ε∞, and HISS is a double range-separated hybrid. An even number of electrons was relaxed without spin, and then tested for a lower magnetic state in r²SCAN, but in the hybrids only at saddles with a narrow gap. \"HSE06, relaxed\" is no single point, but has each structure converged again in HSE06. At each charge DFT relaxed starting structures about the site, and for a full shell that stayed there a learned potential proposed more. The lowest form at the site was taken, which needn't be the lowest in the cell. Where hops were searched, it then settled, step by step, into any lower minimum that it reaches with its electrons kept, either over less than 0.2 eV or, if that minimum is no hop away, by a way no higher than its lowest hop. Values are for the settled form unless they say otherwise. A vacancy lies at that O site of the perfect film which is left over when all O are matched to those by the least movement, so it can move while trapped electrons stay on some of the same metals. An ionised one often settles at another site, and its main level then includes that move. Annealing, which wasn't done, would let an ionised one find lower sites and the glass close up further about it, and so raise its levels. Where no other start held two electrons, some moved metals or an O by 1 to 3 Å to make room for them, and how fast such a form arises is unknown. A hop moves an O or H by over 1.5 Å to another site, or changes what an H is bonded to. It keeps any trapped electrons at every minimum and saddle on its way, and in r²SCAN has a barrier back of at least 0.15 eV. Its barrier is r²SCAN's highest saddle over the start, with no zero-point energy or correction for images. Where it has several, those within 0.1 eV of that one were tested too, and some lower ones, as where its prefactor is large. Its rate adds the waiting time over any of them that lengthens the wait by a quarter or more in some method. An untested one may still be the slowest. A rate is along that one way, and counts no time in any minimum but the start. A hop's end may fall further. A single hop may be undone, so these aren't the activation energies of diffusion. Climbing-image nudged elastic bands (NEBs) ran towards the likeliest neighbouring minima. A saddle was sought at each hump, and any that converged was relaxed down both sides, until saddles, or NEBs with no hump, joined the two ends, or a few rounds had run. The lowest hops found are given, with each sort of end in turn. Rates are from harmonic transition-state theory with quantum modes and no thermal expansion, times Skodje and Truhlar's tunnelling factor for a parabolic barrier. A prefactor is one saddle's rate divided by exp(−barrier/kT), so it includes the zero-point energy, which the barrier leaves out. Every method's rate has r²SCAN's prefactor, in which any other mode within 15 cm⁻¹ of zero counts as 15. The modes are the whole cell's, at the lower cutoff. Structures and charges are r²SCAN's. A metal counts as bonded to O and to H within 2.65 and 2.45 Å for In, 2.35 and 2.2 Å for Ga, 2.6 and 2.35 Å for Sn and 2.5 and 2.25 Å for Zn. A bond to O is broken or made if it passes that by 0.15 Å on both sides. Coordinates are in Å from the O, the vacant site, the H or the middle of two H.", "film's_making": "The film is modelled by 6 cubic and periodic cells of 145 atoms, with no surface and no hydrogen of their own. They're fully oxidised (In at +3, Ga at +3, Sn at +4, Zn at +2), so no cation dopes them, and they have no carriers. A learned potential cooled each from a melt, at 30 K/ps from 1,900 to 700 K, at no pressure. Its cations began mixed at random, and cells so small can't show whether they would separate. 1 more of this film's cells was dropped for beginning to crystallise. r²SCAN relaxed the cells to zero pressure, though a cube keeps a shear stress, mostly of 1 to 2 GPa, and aged them: it put a vacancy (neutral, and +2) or a proton at each O, or a hydride beside each metal atom, relaxed, undid that and relaxed again, and kept forms that were over 0.04 eV lower with no O–O or metal–metal bond. A wider search can still find lower ones. A sputtered or ALD film isn't made so, and its structure may differ.", "known_errors": "A random sample of defects was repeated, across some tens of amorphous oxides of In or Sn with various other cations. At the same structures, 55 r²SCAN barriers differed in VASP by 0.04 eV (root mean square; 5% of their mean). Against the RPA at the same structures, 227 barriers differed by 14% of their mean in r²SCAN, 8% in HSE06, 7% in DD-PBE0 and 18% in HISS (root mean squares). On average r²SCAN's were 7% lower, and HISS's 7% higher. The following tests are of the same methods in amorphous In–Ga–Zn oxides, and not in this film. At 34 sites r²SCAN's search was repeated with twice the effort and another seed. Of their 50 lowest barriers, 37 stayed within 0.05 eV. The rest moved by a median of 24%, and three several-fold, mostly as the defect began in another form. At the full cutoff and with opposite finite differences, 12 hops' r²SCAN prefactors moved by 0.08 of a decade (root mean square; 20%), but the harmonic approximation itself wasn't tested. Converged again in cells eight times as large, in r²SCAN at the lower cutoff, 61 barriers moved by 0.10 eV (root mean square; 12% of their mean), and most where the defect rearranges the film widely. Nine more had saddles whose filled level lay over r²SCAN's conduction edge or within 0.3 eV of it, and at least four of those ionised. Even with their electrons kept at the defect, the nine fell by 25% on average (17% in HSE06 at those structures), and two by over 75%. ", "lab_check": "Nothing that this method gives for defects in this film has been checked against measurements. Against six measured amorphous oxides with Sn or Mg, HSE06's gaps were on average 31% too narrow, and HISS's and DD-PBE0's 12 and 15% off (root mean squares). What follows is of the same method in oxides of In, Ga and Zn alone. We found no measured barrier or rate that is known to be this defect's, so these values are unchecked. Models of films' anneals and transistors' drift that were built on like calculations have missed their tests against measurements.", "cell": {"atoms": "In20 Ga10 Sn10 Zn20 O85", "side_Å": 12.19, "film's_density_g/cm³": 6.36}, "site": "cell 3, site 74 (In3Sn), an O that was chosen at random, apart from its cell's others", "charges": [{"charge": "+2", "start": {"vacant_O_site_in_the_perfect_film,_which_isn't_the_chosen_one": {"its_metals_(and_how_many_O_each_has)": "Zn at 1.93 Å (4 O), Zn at 2.06 Å (4 O), In at 2.10 Å (6 O), In at 2.17 Å (6 O)", "Bader_charge_e": -1.28, "electron's_potential_energy_over_the_mean_at_O_eV": 0.18}}, "search": "19 relaxations at neighbouring places, 46 NEBs and 39 saddles", "hops": [{"hop": "the vacancy moves", "saddles_on_the_way": 1, "film's_change": {"furthest_move": "O by 3.38 Å", "move_over_0.5_Å": "5 O", "bonds_broken": "3 In–O, 1 Ga–O and 1 Zn–O", "bonds_made": "2 In–O and 2 Zn–O"}, "saddle": {"its_unstable_mode_moves_most": "O", "moving_O's_metals": "In at 2.06 Å (5 O), In at 2.10 Å (7 O), Zn at 2.30 Å (5 O), In at 2.30 Å (6 O)", "atoms_within_3.5_Å_of_the_moving_O_xyz": "O 0.00 0.00 0.00; In -0.45 1.83 0.82; In 0.21 -2.02 -0.55; Zn -1.10 0.42 -1.98; In 2.05 0.56 -0.87; O 1.78 1.11 1.21; O 0.74 -0.44 -2.28; O -1.94 -1.24 -1.23; O -2.19 1.44 -0.31; In 1.48 -0.46 2.58; O 2.46 -1.68 -0.49; O 0.79 -2.38 1.69; Zn -3.02 -0.37 0.18; O -0.84 1.66 2.78; O -2.45 -0.94 2.12; Ga -1.08 -2.30 2.31; O -1.31 -3.14 0.61", "imaginary_wavenumber_cm⁻¹": 96}, "end": {"metals_about_the_emptied_site": "In3Ga"}, "end_over_the_start_eV": {"r²SCAN": -0.81, "HSE06": -0.92, "DD-PBE0": -0.93, "HISS": -1.11, "HSE06, relaxed": -0.91}, "barrier_eV": {"r²SCAN": 0.79, "HSE06": 0.76, "DD-PBE0": 0.77, "HISS": 0.76, "HSE06, relaxed": 0.78}, "barrier's_range_across_methods": {"eV": 0.03, "percent_of_their_mean": 4}, "zero-point_change_eV": 0.01, "rates": {"100 °C": {"prefactor_THz": 1.6, "log10_of_the_rate_per_second": {"r²SCAN": 1.5, "HSE06": 1.9, "DD-PBE0": 1.9, "HISS": 1.9, "HSE06, relaxed": 1.7}, "range_in_decades": 0.5}, "250 °C": {"prefactor_THz": 1.8, "log10_of_the_rate_per_second": {"r²SCAN": 4.6, "HSE06": 4.9, "DD-PBE0": 4.9, "HISS": 4.9, "HSE06, relaxed": 4.7}, "range_in_decades": 0.3}, "400 °C": {"prefactor_THz": 1.8, "log10_of_the_rate_per_second": {"r²SCAN": 6.3, "HSE06": 6.5, "DD-PBE0": 6.5, "HISS": 6.6, "HSE06, relaxed": 6.4}, "range_in_decades": 0.3}}}, {"hop": "the vacancy moves", "saddles_on_the_way": 1, "film's_change": {"furthest_move": "O by 2.34 Å", "move_over_0.5_Å": "5 O and 1 Zn", "bonds_broken": "3 In–O, 2 Ga–O and 3 Zn–O", "bonds_made": "4 In–O and 1 Zn–O"}, "saddle": {"its_unstable_mode_moves_most": "O", "moving_O's_metals": "Zn at 1.97 Å (4 O), In at 2.05 Å (5 O), In at 2.20 Å (6 O)", "atoms_within_3.5_Å_of_the_moving_O_xyz": "O 0.00 0.00 0.00; Zn -0.37 1.65 -1.00; In -0.85 -1.14 1.47; In 1.76 -1.29 -0.27; O 1.44 -1.72 1.76; O 2.82 0.48 0.60; O 2.11 -0.38 -2.12; In 1.67 2.00 1.60; O 1.31 2.76 -0.36; Zn -1.25 -2.25 -1.73; O -2.39 1.82 -0.99; O 0.53 -2.91 -1.25; O -2.87 -1.09 1.01; O -0.33 1.30 -2.96", "imaginary_wavenumber_cm⁻¹": 85}, "end": {"metals_about_the_emptied_site": "In2Zn2"}, "end_over_the_start_eV": {"r²SCAN": 0.49, "HSE06": 0.36, "DD-PBE0": 0.33, "HISS": 0.08, "HSE06, relaxed": 0.36}, "barrier_eV": {"r²SCAN": 0.81, "HSE06": 0.71, "DD-PBE0": 0.7, "HISS": 0.53, "HSE06, relaxed": 0.72}, "barrier's_range_across_methods": {"eV": 0.28, "percent_of_their_mean": 40}, "zero-point_change_eV": 0.06, "rates": {"100 °C": {"prefactor_THz": 0.49, "log10_of_the_rate_per_second": {"r²SCAN": 0.7, "HSE06": 2.0, "DD-PBE0": 2.2, "HISS": 4.5, "HSE06, relaxed": 2.0}, "range_in_decades": 3.8}, "250 °C": {"prefactor_THz": 0.7, "log10_of_the_rate_per_second": {"r²SCAN": 4.0, "HSE06": 5.0, "DD-PBE0": 5.1, "HISS": 6.7, "HSE06, relaxed": 4.9}, "range_in_decades": 2.7}, "400 °C": {"prefactor_THz": 0.82, "log10_of_the_rate_per_second": {"r²SCAN": 5.8, "HSE06": 6.6, "DD-PBE0": 6.6, "HISS": 7.9, "HSE06, relaxed": 6.5}, "range_in_decades": 2.1}}}, {"hop": "the vacancy moves", "saddles_on_the_way": 1, "film's_change": {"furthest_move": "O by 2.27 Å", "move_over_0.5_Å": "4 O, 1 Zn and 1 In", "bonds_broken": "3 In–O and 2 Zn–O", "bonds_made": "3 In–O and 2 Zn–O"}, "saddle": {"its_unstable_mode_moves_most": "O", "moving_O's_metals": "Zn at 2.00 Å (4 O), Zn at 2.01 Å (5 O), In at 2.39 Å (6 O), In at 2.43 Å (5 O)", "atoms_within_3.5_Å_of_the_moving_O_xyz": "O 0.00 0.00 0.00; Zn -0.37 1.78 0.82; Zn -1.26 -1.56 0.04; In 1.85 -1.16 0.97; In 0.98 0.14 -2.21; O 2.39 -0.19 -0.77; O 0.69 -2.80 0.09; O -2.25 1.92 0.47; O -0.34 1.39 2.76; In -0.66 -0.70 2.99; O -2.35 -0.99 1.84; O -2.50 -1.42 -1.42; O 0.47 -1.84 -2.73; In 2.88 1.84 -0.02; O 1.38 3.02 1.04; O 2.79 0.70 1.98", "imaginary_wavenumber_cm⁻¹": 88}, "end": {"metals_about_the_emptied_site": "In2Zn"}, "end_over_the_start_eV": {"r²SCAN": 0.02, "HSE06": -0.14, "DD-PBE0": -0.16, "HISS": -0.4, "HSE06, relaxed": -0.16}, "barrier_eV": {"r²SCAN": 0.86, "HSE06": 0.82, "DD-PBE0": 0.81, "HISS": 0.77, "HSE06, relaxed": 0.82}, "barrier's_range_across_methods": {"eV": 0.09, "percent_of_their_mean": 12}, "zero-point_change_eV": 0.02, "rates": {"100 °C": {"prefactor_THz": 4.3, "log10_of_the_rate_per_second": {"r²SCAN": 1.0, "HSE06": 1.6, "DD-PBE0": 1.7, "HISS": 2.3, "HSE06, relaxed": 1.6}, "range_in_decades": 1.3}, "250 °C": {"prefactor_THz": 5.2, "log10_of_the_rate_per_second": {"r²SCAN": 4.4, "HSE06": 4.9, "DD-PBE0": 4.9, "HISS": 5.3, "HSE06, relaxed": 4.8}, "range_in_decades": 0.9}, "400 °C": {"prefactor_THz": 5.7, "log10_of_the_rate_per_second": {"r²SCAN": 6.3, "HSE06": 6.6, "DD-PBE0": 6.7, "HISS": 7.0, "HSE06, relaxed": 6.6}, "range_in_decades": 0.7}}}]}, {"charge": "0", "start": {"vacant_O_site_in_the_perfect_film": {"its_metals_(and_how_many_O_each_has)": "In at 2.09 Å (6 O), Sn at 2.09 Å (6 O), In at 2.10 Å (6 O), In at 2.23 Å (6 O)", "Bader_charge_e": -1.3, "electron's_potential_energy_over_the_mean_at_O_eV": -0.4}, "trapped_electrons": {"of_the_highest_filled_level": "In with 4 O has 15% (and gains 0.51 e), Sn with 5 O has 10% (and gains 0.46 e), In with 5 O has 7% (and gains 0.22 e)", "closest_of_those_metals": "In–Sn at 3.03 Å, against 3.28 in the perfect film"}}, "search": "12 relaxations at neighbouring places, 12 NEBs and 11 saddles", "ionising": "It can give electrons to the conduction band. In r²SCAN the lowest such way found has its top 0.70 eV over the start. That is only an upper bound, and has no rate, since the band lies well over its true edge at this k-point.", "hops": "None with a converged saddle and its electrons trapped all the way was found within about 3.5 eV, which doesn't show that there is none.", "notes": ["The search went on past any minimum in which its electrons stayed on the same two metals, or in the same lone pair of a Sn, Sb or Ge, and counted that as its own site."]}], "note_on_the_runs": "A run of rough relaxations has up to four, with the time of all and the steps of the longest.", "run_times": ["rough r²SCAN relaxations of a search, in our DFT code, 9 runs (144 atoms): 352 to 1,661 s each on 4 vCPUs (AMD EPYC, Intel Xeon).", "rough r²SCAN bands, with their saddles and descents, in our DFT code, 58 runs (144 atoms): 167 to 3,052 s each on 4 vCPUs (AMD EPYC, Intel Xeon).", "r²SCAN saddle search and single point, in our DFT code, 3 runs (144 atoms): 192 to 396 s each on 8 vCPUs (AMD EPYC, Intel Xeon).", "single points in HSE06, DD-PBE0, HISS, with the search for lower states, in our DFT code, 6 runs (144 atoms): 40 to 69 s each on one H100.", "HSE06 saddle search and single point, in our DFT code, 3 runs (144 atoms): 26 to 35 s each on one H100.", "r²SCAN relaxation and single point, in our DFT code, 4 runs (144 atoms): 155 to 350 s each on 8 vCPUs (AMD EPYC, Intel Xeon).", "HSE06 relaxation and single point, in our DFT code, 3 runs (144 atoms): 22 to 36 s each on one H100.", "the whole cell's rough r²SCAN force constants, by finite differences, in our DFT code, 4 runs (144 atoms): 131 to 167 s each on one H100."]}